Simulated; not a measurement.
{"property": "wetting of a surface by a metal: the energies of its first pseudomorphic layers", "metal": "Pt", "substrate": "Nb(100)", "series": ["Whole layers on Nb(100), by the metal", "Whole layers of Pt, by the substrate"], "slab": "The slab was cut from the bulk crystal, and its lowest 2 atoms are held. Its cell has 10 atoms.", "method": "Plane-wave PAW DFT, with a dipole correction, a 15×15 k-mesh and 0.15 eV of Gaussian smearing, from which the energies are extrapolated to none. r²SCAN+rVV10 (cutoff 570 eV) chose the structures. PBEsol (420 eV), rev-vdW-DF2 (420 eV) and RPBE (420 eV) relaxed those again wherever they give a value, with no wider search. Each of these has its own lattice constant. In the DFT code each final energy had a search for lower electronic states with collinear spins, which doesn't try every magnetic order. There is no spin–orbit, zero-point or thermal term, and no vibrations were calculated. The free atom is in each method's lowest state, which needn't be the real atom's.", "search": "Each layer has one atom in the face's smallest cell. It was relaxed from each deep hollow of the best stack so far. Each method then relaxed the best again from a shifted start with no symmetry, while the other places may be saddles. The buried layer began as the first, with its atom and the substrate's top one swapped. The face's smallest cell allows nothing with a longer period, such as a slightly denser or looser layer, a dislocation, a ripple, or an alloy or antiferromagnetic order within a layer, any of which could lie lower. The clean face is unreconstructed too, which favours wetting where the real one reconstructs.", "definitions": "A layer's energy is the best stack's with it less the best without it, for each atom, over the unstrained bulk metal. If the first is negative, a whole layer is lower than large islands on this bare surface, so the metal wets it in equilibrium. If it's positive, this pseudomorphic layer alone doesn't wet.", "known_errors": "This method missed our own mark against measurements. In r²SCAN+rVV10 the first layer's sign gave the observed growth in 29 of 35 pairs, and wrongly said 'wets' in 1 and 'does not wet' in 5, while guessing that metals alone are wetted gets 29. Most of the latter misses are cobalt's. Real growth needn't be in equilibrium, and no nitride or carbide was among those pairs. On twelve of their own faces, metals' layers, which should be zero, were within 0.04 eV of it (about 1% of their cohesive energies). The smallest cell can hold a layer that isn't stable. Growing a stack layer by layer can miss a lower one. ", "doubts": ["Some of these results are doubtful; see the notes after them."], "layers'_energies_over_the_bulk_metal_eV": {"layer 1": {"r²SCAN+rVV10": -1.56, "PBEsol": -1.48, "rev-vdW-DF2": -1.56, "RPBE": -1.61}, "layer 2": {"r²SCAN+rVV10": -0.01, "PBEsol": 0.03, "rev-vdW-DF2": 0.01, "RPBE": -0.05}, "layer 3": {"r²SCAN+rVV10": 0.32, "PBEsol": 0.31, "rev-vdW-DF2": 0.31, "RPBE": 0.31}}, "agreement_on_the_sign": {"layer 1": "all 4 methods agree", "layer 2": "too close to tell, as a value is within 0.04 eV of zero", "layer 3": "all 4 methods agree"}, "first_layer's_change_of_the_surface_energy_J_per_m2": {"r²SCAN+rVV10": -2.3, "PBEsol": -2.22, "rev-vdW-DF2": -2.3, "RPBE": -2.33}, "first_layer's_binding_against_free_atoms_eV": {"r²SCAN+rVV10": 7.67, "PBEsol": 7.9, "rev-vdW-DF2": 7.46, "RPBE": 6.44}, "first_layer_buried_under_the_substrate's_top_layer_over_lying_on_it_eV": {"r²SCAN+rVV10": 0.85, "PBEsol": 0.82, "rev-vdW-DF2": 0.87, "RPBE": 0.94}, "free_atom's_unpaired_electrons": {"r²SCAN+rVV10": 2.0, "PBEsol": 2.0, "rev-vdW-DF2": 2.0, "RPBE": 2.0}, "bulk_metal_cohesive_energy_eV": {"r²SCAN+rVV10": 6.11, "PBEsol": 6.41, "rev-vdW-DF2": 5.9, "RPBE": 4.83}, "in_r²SCAN+rVV10": {"surface_cell_ang": [[3.294, 0.0], [0.0, 3.294]], "bulk_metal": "fcc, with a = 3.926 Å", "principal_strains_of_the_layers_percent": {"against its own fcc (100)": [18.7, 18.7], "against bcc (100) at the same volume per atom": [5.7, 5.7]}, "clean_slab": {"work_function_eV": 3.65}, "with 1 layer": {"neighbours_beneath_from_the_first_layer_up": ["3 Nb at 2.67 Å, 1 Nb at 2.68 Å and 1 Nb at 3.00 Å, and straight above Nb at a depth of 3.00 Å"], "bader_charges_from_the_first_layer_up_e": [-1.01], "Hirshfeld_moments_from_the_first_layer_up_muB": [0.0], "top_layer's_d_band_centre_within_-10_to_8_eV_of_the_Fermi_level_eV": -2.96, "work_function_eV": 4.9, "atoms_ang": ["Nb 0.000 0.000 2.000", "Nb 1.647 1.647 3.647", "Nb -0.001 -0.001 5.242", "Nb 1.643 1.643 6.950", "Nb -0.006 -0.006 8.579", "Nb 1.639 1.639 10.217", "Nb -0.011 -0.011 11.877", "Nb 1.634 1.634 13.544", "Nb -0.013 -0.013 15.139", "Nb 1.633 1.633 16.824", "Pt 3.280 3.280 18.140"]}, "with 2 layers": {"neighbours_beneath_from_the_first_layer_up": ["4 Nb at 2.63 Å and 1 Nb at 3.00 Å, and straight above Nb at a depth of 3.00 Å", "1 Nb at 2.69 Å and 4 Pt at 2.75 Å, and straight above Nb at a depth of 2.69 Å"], "bader_charges_from_the_first_layer_up_e": [-0.84, -0.29], "Hirshfeld_moments_from_the_first_layer_up_muB": [0.0, 0.0], "top_layer's_d_band_centre_within_-10_to_8_eV_of_the_Fermi_level_eV": -1.87, "work_function_eV": 5.05, "atoms_ang": ["Nb 0.000 0.000 2.000", "Nb 1.647 1.647 3.647", "Nb 0.001 0.001 5.242", "Nb 1.651 1.651 6.953", "Nb 0.007 0.007 8.580", "Nb 1.657 1.657 10.213", "Nb 0.012 0.012 11.893", "Nb 1.661 1.661 13.540", "Nb 0.014 0.014 15.115", "Nb 1.662 1.662 16.878", "Pt 3.308 3.308 18.110", "Pt 4.955 4.955 19.565"]}, "with 3 layers": {"neighbours_beneath_from_the_first_layer_up": ["4 Nb at 2.67 Å and 1 Nb at 3.00 Å, and straight above Nb at a depth of 3.00 Å", "4 Pt at 2.81 Å and 1 Nb at 2.88 Å, and straight above Nb at a depth of 2.88 Å", "4 Pt at 2.62 Å and 1 Pt at 2.78 Å, and straight above Pt at a depth of 2.78 Å"], "bader_charges_from_the_first_layer_up_e": [-0.86, -0.14, -0.07], "Hirshfeld_moments_from_the_first_layer_up_muB": [0.0, 0.0, 0.0], "top_layer's_d_band_centre_within_-10_to_8_eV_of_the_Fermi_level_eV": -2.21, "work_function_eV": 5.33, "atoms_ang": ["Nb 0.000 0.000 2.000", "Nb 1.647 1.647 3.647", "Nb -0.001 -0.001 5.243", "Nb 1.646 1.646 6.950", "Nb -0.002 -0.002 8.579", "Nb 1.642 1.642 10.217", "Nb -0.009 -0.009 11.879", "Nb 1.634 1.634 13.532", "Nb -0.015 -0.015 15.137", "Nb 1.632 1.632 16.834", "Pt 3.279 3.279 18.135", "Pt 4.926 4.926 19.713", "Pt 6.573 6.573 20.918"]}, "with the buried layer": {"top_atoms_ang": ["Nb 1.649 1.649 13.494", "Nb 0.002 0.002 15.068", "Pt 1.648 1.648 16.695", "Nb 3.295 3.295 18.033"]}}, "notes_on_the_results": {"doubts": ["The program questioned the state or energy of the free atom in PBEsol (fractionally_occupied_shell) and the free atom in rev-vdW-DF2 (fractionally_occupied_shell)."]}, "run_times": ["r²SCAN+rVV10 relaxation of a bulk metal in the DFT code, 2 runs (1 atoms): 10 s each on 8 vCPUs (AMD EPYC).", "r²SCAN+rVV10 relaxation of a clean slab (10 atoms): 132 s on 16 vCPUs (AMD EPYC).", "r²SCAN+rVV10 relaxation of whole layers, with the search for lower states, in the DFT code, 4 runs (11 to 13 atoms): 334 to 1,273 s each on 8 vCPUs (AMD EPYC).", "r²SCAN+rVV10 relaxation of whole layers from a shifted start, with no symmetry, in the DFT code, 8 runs (11 to 13 atoms): 228 to 595 s each on 8 vCPUs (AMD EPYC).", "PBEsol relaxation of a bulk metal in the DFT code, 2 runs (1 atoms): 7 to 8 s each on 8 vCPUs (AMD EPYC).", "PBEsol relaxation of a clean slab (10 atoms): 10 s on 16 vCPUs (AMD EPYC).", "PBEsol relaxation of whole layers, with the search for lower states, in the DFT code, 4 runs (11 to 13 atoms): 113 to 259 s each on 8 vCPUs (AMD EPYC).", "PBEsol relaxation of whole layers from a shifted start, with no symmetry, in the DFT code, 4 runs (11 to 13 atoms): 97 to 143 s each on 8 vCPUs (AMD EPYC).", "rev-vdW-DF2 relaxation of a bulk metal in the DFT code, 2 runs (1 atoms): 9 s each on 8 vCPUs (AMD EPYC).", "rev-vdW-DF2 relaxation of a clean slab (10 atoms): 12 s on 16 vCPUs (AMD EPYC).", "rev-vdW-DF2 relaxation of whole layers, with the search for lower states, in the DFT code, 4 runs (11 to 13 atoms): 145 to 429 s each on 8 vCPUs (AMD EPYC).", "rev-vdW-DF2 relaxation of whole layers from a shifted start, with no symmetry, in the DFT code, 4 runs (11 to 13 atoms): 137 to 365 s each on 8 vCPUs (AMD EPYC).", "RPBE relaxation of a bulk metal in the DFT code, 2 runs (1 atoms): 8 s each on 8 vCPUs (AMD EPYC).", "RPBE relaxation of a clean slab (10 atoms): 11 s on 16 vCPUs (AMD EPYC).", "RPBE relaxation of whole layers, with the search for lower states, in the DFT code, 4 runs (11 to 13 atoms): 136 to 261 s each on 8 vCPUs (AMD EPYC).", "RPBE relaxation of whole layers from a shifted start, with no symmetry, in the DFT code, 4 runs (11 to 13 atoms): 94 to 196 s each on 8 vCPUs (AMD EPYC).", "r²SCAN+rVV10 single point of a clean slab, with the search for lower states, in the DFT code (10 atoms): 160 s on 16 vCPUs (AMD EPYC).", "r²SCAN+rVV10 states of a free atom in the DFT code (1 atoms): 323 s on 8 vCPUs (AMD EPYC).", "PBEsol single point of a clean slab, with the search for lower states, in the DFT code (10 atoms): 41 s on 16 vCPUs (AMD EPYC).", "PBEsol states of a free atom in the DFT code (1 atoms): 16 s on 8 vCPUs (AMD EPYC).", "rev-vdW-DF2 single point of a clean slab, with the search for lower states, in the DFT code (10 atoms): 47 s on 16 vCPUs (AMD EPYC).", "rev-vdW-DF2 states of a free atom in the DFT code (1 atoms): 41 s on 8 vCPUs (AMD EPYC).", "RPBE single point of a clean slab, with the search for lower states, in the DFT code (10 atoms): 49 s on 16 vCPUs (AMD EPYC).", "RPBE states of a free atom in the DFT code (1 atoms): 24 s on 8 vCPUs (AMD EPYC)."]}